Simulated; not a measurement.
{"property": "nucleation of a metal on a surface: a small cluster, flat against heaped", "metal": "Mg", "atoms": 3, "substrate": "bare TiN(100)", "series": ["Mg clusters on bare TiN(100), by the number of atoms", "Clusters of 3 atoms on bare TiN(100), by the metal", "Clusters of 3 Mg atoms, by the substrate"], "slab": "The slab was cut from the bulk crystal, with 4 atomic layers. The lowest 2 are held at the bulk's places. Its cell has 104 atoms. ", "method": "Plane-wave PAW DFT, with a dipole correction, a 3×3 k-mesh and 0.15 eV of Gaussian smearing, from which the energies are extrapolated to none. r²SCAN+rVV10 (cutoff 510 eV) chose the structures. RPBE (510 eV) and PBEsol (510 eV) relaxed those again wherever they give a value, with no wider search. All are on r²SCAN+rVV10's lattice. In the DFT code each final energy had a search for lower electronic states with collinear spins, which doesn't try every magnetic order. There is no spin–orbit, zero-point or thermal term, and no vibrations were calculated. The free atom is in each method's lowest state, which needn't be the real atom's.", "search": "The learned potentials PET-MAD-S v1.6.0 and PET-OMat-S v1.0.0 (with D3) and a third one relaxed 370 random, grown and altered starts, and any that split or came within 4.3 Å of its periodic image was dropped. r²SCAN+rVV10 at 450 eV on a 2×2 k-mesh shifted off Γ began to relax 12 of their low structures, and went on with 5, of which 2 had the full settings. A potential also chose some of the relaxations' steps, but every structure here ends on DFT's own forces (at most 0.06 eV/Å, or 0.08 in the other relaxed methods).", "definitions": "A cluster is heaped if an atom sits on top of others, or stands over 1.2 Å above one and clearly further from the slab, so an upright one counts. Any other is called flat, and can be tilted, puckered or even three-dimensional. Either may be a saddle. One under which a bond of the slab has parted counts apart, as reacted. Reactions, alloying and defects weren't searched for. But for their difference, the energies are of the lower of flat and heaped, and a positive binding is a gain.", "known_errors": "This method missed our own marks against measurements. In r²SCAN+rVV10, dimers' binding on metals had a median error of 47% (0.09 eV; always guessing the measured median gives 34%), too strong in 6 of 14, with the right sign in 10 of 11 changes over 0.1 eV. Lone atoms' binding, nearly all on metals, had a median error of 26% (0.53 eV; always guessing the measured median gives 15%), too strong in 21 of 26, with the right sign in 48 of 62 changes over 0.1 eV. Whether the flat cluster of six is the lower gave the observed wetting in 50 of 59 pairs, and wrongly said 'wets' in 9 and 'does not wet' in 0, while guessing that metals alone are wetted gets 50. No nitride, silica or passivated face was among these. A search of twice the effort from another seed, on 25 random pairs of this sort, ended over 0.1 eV lower for 8 of 129 structures and as much higher for 1 (by at most 1.2 eV, or 11% of that one's binding against free atoms). It found 6 forms that the first hadn't, and missed 3. With a denser mesh (and a metal one layer thicker) or a wider sheet, the binding per atom of 12 clusters of four against free atoms moved by at most 0.09 eV (2%). Heaped less flat moved by at most 0.11 eV (10% of its mean size), but for one case whose new search missed the lowest heap, by 2.0 eV.", "energies_eV": {"binding per atom, against lone adatoms": {"r²SCAN+rVV10": 0.46, "RPBE": 0.39, "PBEsol": 0.45}, "binding of the last atom, against a lone adatom": {"r²SCAN+rVV10": 0.78, "RPBE": 0.68, "PBEsol": 0.78}, "energy per atom over the bulk metal": {"r²SCAN+rVV10": 0.53, "RPBE": 0.71, "PBEsol": 0.55}, "binding per atom, against free atoms": {"r²SCAN+rVV10": 1.29, "RPBE": 0.63, "PBEsol": 1.16}}, "agreement_on_the_sign": {"binding per atom, against lone adatoms": "all 3 methods agree"}, "forms_not_found": {"heaped": "Of the heaped structures that r²SCAN+rVV10 followed, 4 became flat."}, "structures_in_r²SCAN+rVV10": {"surface_cell_ang": [[10.77, 0.0], [0.0, 10.77]], "flat": {"shape": "a line", "raised_atoms": 0, "distances_between_neighbours_ang": [2.95, 2.95], "each_atom's_nearest_in_the_slab_ang": ["N 2.15", "N 2.13", "N 2.13"], "heights_over_the_clean_slab's_highest_atom_but_H_ang": [2.13, 2.12, 2.12], "largest_move_of_a_slab_atom_but_H_ang": 0.08, "atoms'_Hirshfeld_moments_muB": [0.0, 0.1, 0.1], "moment_of_the_cell_muB": 0.9, "work_function_eV": 3.57, "binding_within_the_cluster_lifted_off_and_frozen_eV": 0.11, "binding_of_that_frozen_cluster_to_the_slab_eV": 3.76, "distance_to_its_periodic_image_ang": 6.7, "atoms_from_its_middle_ang": ["Mg 0.00 0.00 0.01", "Mg -1.64 -2.45 0.00", "Mg 1.64 2.45 0.00"], "nearest_slab_atoms_ang": ["N -1.65 -2.48 -2.13", "N 1.65 2.48 -2.13", "N 0.00 0.00 -2.14", "Ti -2.12 -0.38 -2.23", "Ti 2.12 0.38 -2.23", "Ti -0.46 2.11 -2.23", "Ti 0.46 -2.11 -2.23", "Ti -3.76 -2.91 -2.23", "Ti 3.76 2.91 -2.23", "Ti 1.25 4.60 -2.23", "Ti -1.25 -4.60 -2.23"]}}, "lone_adatom": {"binding_against_the_free_atom_eV": {"r²SCAN+rVV10": 0.83, "RPBE": 0.24, "PBEsol": 0.72}, "in_r²SCAN+rVV10": {"each_atom's_nearest_in_the_slab_ang": ["N 2.16"], "heights_over_the_clean_slab's_highest_atom_but_H_ang": [2.17], "largest_move_of_a_slab_atom_but_H_ang": 0.07, "bader_charge_e": 0.4, "atoms'_Hirshfeld_moments_muB": [0.0], "moment_of_the_cell_muB": 0.0, "work_function_eV": 3.38}}, "free_atom's_unpaired_electrons": {"r²SCAN+rVV10": 0.0, "RPBE": 0.0, "PBEsol": 0.0}, "bulk_metal_cohesive_energy_eV": {"r²SCAN+rVV10": 1.82, "RPBE": 1.33, "PBEsol": 1.72}, "clean_slab_in_r²SCAN+rVV10": {"work_function_eV": 2.77}, "other_runs": "Those of the lone adatom, the clean slab and the other references are in this pair's record of two atoms, and each smaller cluster's in its own.", "run_times": ["relaxations with a learned potential, and not DFT, 3 runs (107 atoms): 1 to 15 s each on one shared H100.", "search for a cluster's structures on the learned potential PET-MAD-S v1.6.0 (107 atoms): 520 s on 8 vCPUs (AMD EPYC).", "search for a cluster's structures on the learned potential PET-OMat-S v1.0.0 (107 atoms): 262 s on 8 vCPUs (Intel Xeon).", "r²SCAN+rVV10 points of a first look at a cluster, in the DFT code, 3 runs (107 atoms): 11 to 17 s each on one H100.", "r²SCAN+rVV10 points of a first look at a cluster (first steps chosen on PET-OMat-S v1.0.0, corrected to them), in the DFT code, 5 runs (107 atoms): 17 to 20 s each on one H100.", "r²SCAN+rVV10 points of a first look at a cluster (first steps chosen on PET-MAD-S v1.6.0, corrected to them), in the DFT code, 4 runs (107 atoms): 18 to 28 s each on one H100.", "r²SCAN+rVV10 points that relax a cluster (first steps chosen on PET-MAD-S v1.6.0, corrected to them), in the DFT code (107 atoms): 42 s on one H100.", "r²SCAN+rVV10 points that relax a cluster (first steps chosen on PET-OMat-S v1.0.0, corrected to them), in the DFT code (107 atoms): 85 s on one H100.", "r²SCAN+rVV10 points that relax a cluster, with the search for lower states (first steps chosen on PET-MAD-S v1.6.0, corrected to them), in the DFT code, 2 runs (107 atoms): 97 to 99 s each on one H100.", "RPBE points that relax a cluster, with the search for lower states (first steps chosen on PET-MAD-S v1.6.0, corrected to them), in the DFT code (107 atoms): 44 s on one H100.", "PBEsol points that relax a cluster, with the search for lower states (first steps chosen on PET-MAD-S v1.6.0, corrected to them), in the DFT code (107 atoms): 38 s on one H100.", "r²SCAN+rVV10 single points of a cluster lifted off its slab, with the search for lower states, in the DFT code (3 atoms): 13 s on one H100."]}